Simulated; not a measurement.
{"material": "P6/mmm YCo₅(0001) on F-43m InP(111)B", "family": "metals on semiconductors and insulators", "design": {"substrate": "InP", "film": "YCo5", "fit": 1}, "method": "One abrupt interface between two stoichiometric slabs in vacuum, at 0 K, with the film strained to the substrate. Indices are on the axes of each space group's standard setting. Each crystal was relaxed beforehand in r²SCAN+rVV10 in VASP. The learned potential PET-MAD ranked its faces and endings, and with D3 chose the arrangement, and but for magnetic metals and some other magnets set the film's thinning and inner displacements and each slab's far face, which DFT holds as they are. r²SCAN+rVV10 in our DFT code (PAW, 480 eV, dipole correction) relaxed up to 6 Å on each side of the interface, and the same atoms of each slab alone, for up to three pairs of endings. The values are those of the pair with the highest work of separation less the cost of its two cuts, which is the potential's less what the bare slabs gain in DFT. Band edges are those of the unstrained bulk crystals in HSE06, plus any spin–orbit shift from r²SCAN in VASP, lined up by the atoms' potentials in each slab's middle, and followed to the interface along any field there.", "check_against_measurements": {"summary": "The barriers were compared with published measurements on 249 pairs, whatever face was measured and with a pair's two barriers related by its measured gap, and were 0.45 eV off for electrons and 0.53 for holes (root mean square), with the largest misses on wide gaps. Their differences between two substrates under one metal beat predicting none, though for electrons only narrowly without the gaps of over 5 eV, but those between two metals on one substrate didn't: they were 0.44 eV off against 0.38, though 70% of those measured at 0.2 eV or more had the right sign. The works were compared with those of 62 pairs, mostly from liquid drops on ceramics or glass and then raised by 28% (the median by which the solid metals' calculated surface energies exceed their liquids' measured surface tensions), and were 0.76 J/m² too high on average, most of all on nitrides, SiC and diamond, and their differences were worse than predicting none (1.04 against 0.54 J/m²). The dipole is unchecked. Where two metals' barriers were calculated to differ by 0.65 eV or more, the measured difference was typically a third of that, so a ranking of metals is the calculation's, and may not hold in real contacts. The 25 electron barriers that were calculated at 0.6 eV or less, with 1.5 eV or more for holes, were 0.5 eV too low on average. About a fifth of the library was added after this comparison: most of its magnets, ordered alloys and semimetals, every crystal of over 24 atoms, and those with Pr, Nd or a noble gas. Eleven electron barriers with those metals, seven of them Cr's, were then 0.77 eV off, or 0.43 without Cr on BN, which was 2.2 eV too low. Three more were stopped unfinished.", "properties": {"electron barrier": {"bar": "missed, with an error in a change of substrate of 0.63 eV, against a bar of 0.40 and 1.31 for predicting no change", "least_change_taken_as_resolved": "0.65 eV"}, "hole barrier": {"bar": "missed, with an error in a change of substrate of 0.80 eV, against a bar of 0.40 and 1.71 for predicting no change", "least_change_taken_as_resolved": "0.8 eV"}}, "failed": {"a barrier's change between two metals on one substrate": "an error of 0.44 eV, against a bar of 0.40 and 0.38 for predicting no change", "work of separation": "an error in a change of 1.04 J/m², against a bar of 0.45 and 0.54 for predicting no change"}}, "known_limit": "Against measurements of liquid metals on crystals with a gap, this method's works of separation did worse than predicting no change. They are those of ideal, clean faces, and can be many times the measured ones, above all on diamond, SiC and nitrides. Our DFT code often warns that a k-mesh, which is shifted off Γ, lacks the crystal's symmetry. For 107 bulk crystals with that warning, the HSE06 gaps were within 0.1 eV of VASP's. Its effect on the slabs is untested.", "warnings": ["r²SCAN often makes a magnetic metal's moments too large, as it may YCo₅'s.", "Nothing tests how far the two crystals would react in time, or whether this interface could be grown. Other faces, endings or oxygen contents can give very different values."], "caution": "Some of these results are doubtful; see the notes after them.", "substrate": {"formula": "InP", "space_group": "F-43m", "lattice_lengths_A": [5.886, 5.886, 5.886], "face": "(111)B", "cells_in_the_ending": 4, "outer_planes_before_relaxing": "P₃, In₄ at 0.8 Å", "on_the_relaxed_bare_face": "each element's outermost atom lies at a depth of 0.0 Å for P and 1.1 Å for In", "hse06_gap_eV": 1.38, "r2scan_rvv10_gap_without_spin_orbit_coupling_eV": 1.06, "spin_orbit_coupling_included": true, "bare_ionisation_energy_eV": 6.36, "bare_electron_affinity_eV": 4.98}, "film": {"formula": "YCo5", "space_group": "P6/mmm", "lattice_lengths_A": [4.921, 4.921, 3.888], "face": "(0001)", "cells_in_the_ending": 1, "outer_planes_before_relaxing": "YCo₂, Co₃ at 1.9 Å", "on_the_relaxed_bare_face": "each element's outermost atom lies at a depth of 0.0 Å for Y and 0.1 Å for Co", "note": "The lattice lengths are the unstrained crystal's, and the bare levels the strained film's.", "bare_work_function_eV": 4.03}, "fit": "3 cells of YCo₅(0001) on 4 of InP(111)B, with [01-10] along [10-1], in 60.0 Å² and 110 atoms; the film is strained by −2.3% and −2.3% in the plane and +2.6% along its normal", "values": {"electron_barrier_eV": 0.39, "hole_barrier_eV": 0.99, "work_of_separation_J_per_m2": 3.23, "shortest_distance_across_A": 2.28, "interface_dipole_eV": -1.34}, "standard_errors": {"work_of_separation_J_per_m2": 0.01, "electron_barrier_eV": 0.1, "hole_barrier_eV": 0.1, "interface_dipole_eV": 0.39, "shortest_distance_across_A": 0.01}, "definitions": {"electron_barrier_eV": "The substrate's conduction edge less the Fermi level.", "hole_barrier_eV": "The Fermi level less the substrate's valence edge.", "work_of_separation_J_per_m2": "The energy to part the interface into two relaxed slabs, with the film still strained.", "shortest_distance_across_A": "The shortest distance between an atom of the substrate and one of the film.", "interface_dipole_eV": "How far joining raises the film's levels against the substrate's, from where a common vacuum level puts them.", "standard_errors": "Rough allowances for tied endings, a field in a slab, charge in r²SCAN's bands or a semimetal's gap on the k-mesh. They aren't statistical, and leave out the method's own error."}, "search": ["the learned potential PET-MAD, with D3's dispersion, relaxed 32 placings of 4 pairs of endings, and has a work of separation of 3.25 J/m² for this one", "InP(111)B is made neutral by a partly filled outer plane, and ends, before relaxing and in 4 cells of its face, in P₃, In₄ at 0.8 Å", "YCo₅ ends, before relaxing and in one cell of its face, in YCo₂, Co₃ at 1.9 Å", "the potential has no spin, and was given Ni in place of Co", "in the search, magnetic YCo₅ kept its bulk's structure throughout"], "other_endings": ["in the same DFT with YCo₅ ending in Co₃, YCo₂ at 1.9 Å, which ranks 0.03 J/m² behind: electron barrier 0.20 eV, hole barrier 1.19 eV, dipole −0.55 eV and work of separation 3.25 J/m², with a bare work function of 4.62 eV for YCo₅ and Co–P nearest across (its joined cell's furthest atom, of P, moved 1.76 Å; less sure, for states deep in a bare slab's gap and a rearranged joined cell)", "in the same DFT with InP ending in In, P₄ at 2.5 Å and YCo₅ ending in Co₃, YCo₂ at 1.9 Å, which ranks 0.68 J/m² behind: electron barrier 0.59 eV, hole barrier 0.79 eV, dipole +0.33 eV and work of separation 2.46 J/m², with a bare ionisation energy of 5.09 eV for InP, a bare work function of 4.62 eV for YCo₅ and Co–P nearest across (its joined cell's furthest atom, of In, moved 1.81 Å; less sure, for states deep in a bare slab's gap, a rearranged joined cell and a rearranged bare slab)", "another pair of endings ties with the first, in this ranking or in the potential's alone, so its values could have come first"], "bonding": "shortest distance across 2.28 Å (Co–P, the film's atom first); contacts within 1.17 times their covalent radii and 0.7 Å of both atoms' shortest: Co–P 10.0 per nm² at 2.28–2.29 Å, Co–In 10.0 per nm² at 2.79–2.82 Å, Y–P 8.3 per nm² at 2.93–2.98 Å, Y–In 6.7 per nm² at 3.08–3.16 Å", "magnetism": ["bulk YCo₅ is ferromagnetic, with 0.5 µB on Y (opposed) and 1.7 to 1.8 µB on Co and 7.8 µB for each formula unit, which came lowest from 10 collinear starts in VASP's r²SCAN before it was relaxed, by 117 meV for each magnetic atom; longer and non-collinear orders weren't tried, and the real crystal's may differ", "in our DFT code's spheres, which differ from VASP's, its magnetic atoms nearest the interface have 1.5 to 1.6 µB on Co, against 1.8 µB on Co at the bare face; inside the slab they have 1.8 µB on Co", "with spins started as in the bulk, the joined cell has 70.6 µB, and its parts 72.2"], "moments_of_the_structures_atoms_bohr_magnetons": [0.0, -0.0, -0.0, -0.0, 0.0, 0.0, 0.0, 0.0, -0.0, 0.0, -0.0, -0.0, 0.0, 0.0, 0.0, 0.0, 0.0, -0.0, 0.0, 0.0, 0.0, 0.0, 0.0, 0.0, 0.0, 0.0, 0.0, 0.0, 0.0, 0.0, 0.0, 0.0, 0.0, -0.0, 0.0, 0.0, 0.0, 0.0, 0.0, 0.0, 0.0, 0.0, -0.0, 0.0, 0.0, 0.01, -0.01, 0.01, 0.01, -0.01, -0.0, -0.0, -0.0, -0.01, -0.01, -0.01, 1.95, 1.95, 1.95, -0.25, 1.75, 1.75, 1.84, 1.85, 1.85, -0.24, 1.74, 1.74, 1.84, 1.83, 1.87, -0.17, 1.5, 1.53, 1.95, 1.96, 1.97, -0.23, 1.75, 1.75, 1.85, 1.85, 1.83, -0.25, 1.74, 1.74, 1.87, 1.87, 1.82, -0.17, 1.55, 1.5, 1.97, 1.97, 1.95, -0.24, 1.75, 1.75, 1.83, 1.84, 1.84, -0.24, 1.74, 1.74, 1.81, 1.82, 1.84, -0.19, 1.53, 1.55], "structure": {"cell_A": [[8.324, 0.0, 0.0], [-4.162, 7.209, 0.0], [0.0, 0.0, 48.0]], "symbols": "P In In In In P P P P In In In In P P P P In In In In P P P P In In In In P P P P In In In In P P P P In In In In P P P P In In In In P P P Co Co Co Y Co Co Co Co Co Y Co Co Co Co Co Y Co Co Co Co Co Y Co Co Co Co Co Y Co Co Co Co Co Y Co Co Co Co Co Y Co Co Co Co Co Y Co Co Co Co Co Y Co Co", "substrate_atoms": 56, "positions_from_the_learned_potential_A": [[-2.08, 6.01, 6.68], [-3.95, 7.1, 8.26], [-2.08, 3.84, 8.25], [-0.2, 7.09, 8.26], [2.09, 3.61, 9.14], [-0.01, 4.82, 9.43], [2.09, 1.19, 9.43], [4.19, 4.82, 9.43], [6.25, 1.2, 8.84], [2.08, 1.2, 11.96], [0.0, 4.81, 11.96], [6.24, 1.2, 11.62], [4.16, 4.81, 11.96], [2.08, 6.01, 12.72], [4.16, 2.4, 12.72], [-2.08, 6.01, 12.72], [0.0, 2.4, 12.72], [4.16, 2.4, 15.26], [2.08, 6.01, 15.26], [-0.0, 2.4, 15.26], [-2.08, 6.01, 15.26], [0.0, 0.0, 16.11], [-2.08, 3.6, 16.11], [4.16, 0.0, 16.11], [2.08, 3.6, 16.11], [-2.08, 3.6, 18.66], [-0.0, 0.0, 18.66], [2.08, 3.6, 18.66], [4.16, 0.0, 18.66], [2.08, 1.2, 19.51], [-0.0, 4.81, 19.51], [6.24, 1.2, 19.51], [4.16, 4.81, 19.51], [0.0, 4.81, 22.06], [2.08, 1.2, 22.06], [4.16, 4.81, 22.06], [6.24, 1.2, 22.06], [4.16, 2.4, 22.91], [2.08, 6.01, 22.91], [-0.0, 2.4, 22.91], [-2.08, 6.01, 22.91], [2.0, 5.96, 25.43], [4.16, 2.4, 25.52], [-2.01, 5.96, 25.43], [-0.0, 2.5, 25.43], [-2.08, 3.61, 26.41], [8.32, 0.0, 25.92], [2.07, 3.61, 26.41], [-0.0, 7.2, 26.41], [4.16, 7.21, 28.33], [-1.76, 3.79, 28.97], [-0.0, 6.83, 28.97], [1.75, 3.79, 28.97], [1.99, 1.14, 29.62], [4.15, 4.91, 29.62], [6.33, 1.14, 29.62], [-0.0, 2.4, 41.32], [-2.08, 6.0, 41.32], [2.08, 1.2, 41.32], [4.16, 2.4, 39.32], [-1.39, 7.2, 39.32], [1.38, 2.4, 39.32], [-0.0, 2.4, 37.33], [-2.08, 6.0, 37.33], [2.08, 1.2, 37.33], [4.16, 2.4, 35.34], [-1.39, 7.2, 35.34], [1.38, 2.4, 35.34], [-0.0, 2.4, 33.34], [-2.08, 6.0, 33.34], [2.08, 1.2, 33.34], [4.16, 2.4, 31.35], [-1.39, 7.2, 31.35], [1.38, 2.4, 31.35], [4.16, 4.8, 41.32], [6.24, 1.2, 41.32], [6.24, 3.6, 41.32], [-0.0, 4.8, 39.32], [6.93, 2.4, 39.32], [5.55, 4.8, 39.32], [4.16, 4.8, 37.33], [6.24, 1.2, 37.33], [6.24, 3.6, 37.33], [-0.0, 4.8, 35.34], [6.93, 2.4, 35.34], [5.55, 4.8, 35.34], [4.16, 4.8, 33.34], [6.24, 1.2, 33.34], [6.24, 3.6, 33.34], [-0.0, 4.8, 31.35], [6.93, 2.4, 31.35], [5.55, 4.8, 31.35], [-0.0, 7.2, 41.32], [2.08, 3.6, 41.32], [2.08, 6.0, 41.32], [4.16, 7.2, 39.32], [2.77, 4.8, 39.32], [1.38, 7.2, 39.32], [-0.0, 7.2, 37.33], [2.08, 3.6, 37.33], [2.08, 6.0, 37.33], [4.16, 7.2, 35.34], [2.77, 4.8, 35.34], [1.38, 7.2, 35.34], [-0.0, 7.2, 33.34], [2.08, 3.6, 33.34], [2.08, 6.0, 33.34], [4.16, 7.2, 31.35], [2.77, 4.8, 31.35], [1.38, 7.2, 31.35]], "relaxed_positions_A": [[-2.08, 6.01, 6.68], [-3.95, 7.1, 8.26], [-2.08, 3.84, 8.25], [-0.2, 7.09, 8.26], [2.09, 3.61, 9.14], [-0.01, 4.82, 9.43], [2.09, 1.19, 9.43], [4.19, 4.82, 9.43], [6.25, 1.2, 8.84], [2.08, 1.2, 11.96], [0.0, 4.81, 11.96], [6.24, 1.2, 11.62], [4.16, 4.81, 11.96], [2.08, 6.01, 12.72], [4.16, 2.4, 12.72], [-2.08, 6.01, 12.72], [0.0, 2.4, 12.72], [4.16, 2.4, 15.26], [2.08, 6.01, 15.26], [0.0, 2.4, 15.26], [-2.08, 6.01, 15.26], [0.0, 0.0, 16.11], [-2.08, 3.6, 16.11], [4.16, 0.0, 16.11], [2.08, 3.6, 16.11], [-2.08, 3.6, 18.66], [0.0, 0.0, 18.66], [2.08, 3.6, 18.66], [4.16, 0.0, 18.66], [2.08, 1.2, 19.51], [0.0, 4.81, 19.51], [6.24, 1.2, 19.51], [4.16, 4.81, 19.51], [0.0, 4.81, 22.06], [2.08, 1.2, 22.06], [4.16, 4.81, 22.06], [6.24, 1.2, 22.06], [4.16, 2.4, 22.91], [2.08, 6.01, 22.91], [0.0, 2.4, 22.91], [-2.08, 6.01, 22.91], [1.99, 5.96, 25.45], [4.15, 2.41, 25.55], [-2.0, 5.96, 25.44], [-0.0, 2.5, 25.45], [-2.07, 3.61, 26.43], [8.32, -0.0, 25.93], [2.06, 3.62, 26.44], [-0.0, 7.19, 26.43], [4.18, 7.19, 28.36], [-1.68, 3.84, 28.99], [-0.01, 6.73, 28.99], [1.65, 3.85, 29.0], [2.0, 1.15, 29.55], [4.16, 4.89, 29.55], [6.33, 1.15, 29.53], [-0.0, 2.4, 41.31], [-2.08, 6.0, 41.31], [2.08, 1.19, 41.31], [4.16, 2.4, 39.31], [-1.39, 7.2, 39.31], [1.39, 2.4, 39.31], [-0.0, 2.4, 37.32], [-2.08, 6.0, 37.32], [2.08, 1.19, 37.32], [4.16, 2.4, 35.29], [-1.41, 7.24, 35.33], [1.39, 2.35, 35.34], [-0.01, 2.4, 33.31], [-2.09, 6.01, 33.32], [2.09, 1.21, 33.35], [4.15, 2.4, 31.11], [-1.38, 7.24, 31.38], [1.42, 2.4, 31.38], [4.16, 4.8, 41.31], [6.24, 1.19, 41.31], [6.24, 3.6, 41.31], [-0.0, 4.8, 39.31], [6.94, 2.4, 39.31], [5.55, 4.8, 39.31], [4.16, 4.8, 37.32], [6.24, 1.19, 37.32], [6.24, 3.6, 37.32], [-0.0, 4.8, 35.32], [6.93, 2.37, 35.34], [5.5, 4.8, 35.33], [4.16, 4.79, 33.35], [6.23, 1.2, 33.35], [6.23, 3.59, 33.33], [-0.01, 4.81, 31.5], [6.88, 2.35, 31.38], [5.52, 4.77, 31.38], [-0.0, 7.2, 41.31], [2.08, 3.6, 41.31], [2.08, 6.0, 41.31], [4.16, 7.2, 39.31], [2.77, 4.8, 39.31], [1.39, 7.2, 39.31], [-0.0, 7.2, 37.32], [2.08, 3.6, 37.32], [2.08, 6.0, 37.32], [4.16, 7.2, 35.34], [2.82, 4.82, 35.34], [1.4, 7.22, 35.34], [-0.0, 7.22, 33.33], [2.09, 3.59, 33.33], [2.08, 6.01, 33.31], [4.18, 7.19, 31.44], [2.78, 4.77, 31.38], [1.4, 7.27, 31.38]], "largest_force_eV_per_A": 0.074}, "notes_on_the_results": {"warnings": ["Alone, the slab of InP has states deep in its gap, as a face that isn't fully reconstructed does. Its bare levels, the dipole and the work may therefore be far from a real surface's, and so may the line-up where the crystals hardly bond."]}, "run_times": ["structure search with the learned potential PET-MAD and D3 (110 atoms): 263 s on 16 vCPUs (AMD EPYC).", "r²SCAN+rVV10 potentials and edges of a bulk crystal in our DFT code (2 atoms): 13 s on 16 vCPUs (Intel Xeon).", "HSE06 band edges of a bulk crystal in our DFT code (2 atoms): 19 s on 16 vCPUs (Intel Xeon).", "r²SCAN+rVV10 relaxation of a slab in our DFT code, 7 runs (54 to 110 atoms): 49 to 3,638 s each on 16 vCPUs (Intel Xeon).", "r²SCAN+rVV10 single point of a slab in our DFT code, 3 runs (110 atoms): 323 to 754 s each on 60 vCPUs (AMD EPYC, Intel Xeon).", "r²SCAN+rVV10 single point of a slab in our DFT code, 4 runs (54 to 56 atoms): 46 to 154 s each on 16 vCPUs (AMD EPYC, Intel Xeon)."]}